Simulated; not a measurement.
{"material": "Cmcm ScGe₂(010) on I4/mcm AgAuF₄(100)", "family": "metals on semiconductors and insulators", "design": {"substrate": "AgAuF4", "film": "ScGe2", "fit": 1}, "method": "One abrupt interface between two stoichiometric slabs in vacuum, at 0 K, with the film strained to the substrate. Indices are on the axes of each space group's standard setting. Each crystal was relaxed beforehand in r²SCAN+rVV10 in VASP. The learned potential PET-MAD ranked its faces and endings, and with D3 chose the arrangement, and but for magnetic metals and some other magnets set the film's thinning and inner displacements and each slab's far face, which DFT holds as they are. r²SCAN+rVV10 in our DFT code (PAW, 480 eV, dipole correction) relaxed up to 6 Å on each side of the interface, and the same atoms of each slab alone, for up to three pairs of endings. The values are those of the pair with the highest work of separation less the cost of its two cuts, which is the potential's less what the bare slabs gain in DFT. Band edges are those of the unstrained bulk crystals in HSE06, plus any spin–orbit shift from r²SCAN in VASP, lined up by the atoms' potentials in each slab's middle, and followed to the interface along any field there.", "check_against_measurements": {"summary": "The barriers were compared with published measurements on 249 pairs, whatever face was measured and with a pair's two barriers related by its measured gap, and were 0.45 eV off for electrons and 0.53 for holes (root mean square), with the largest misses on wide gaps. Their differences between two substrates under one metal beat predicting none, though for electrons only narrowly without the gaps of over 5 eV, but those between two metals on one substrate didn't: they were 0.44 eV off against 0.38, though 70% of those measured at 0.2 eV or more had the right sign. The works were compared with those of 62 pairs, mostly from liquid drops on ceramics or glass and then raised by 28% (the median by which the solid metals' calculated surface energies exceed their liquids' measured surface tensions), and were 0.76 J/m² too high on average, most of all on nitrides, SiC and diamond, and their differences were worse than predicting none (1.04 against 0.54 J/m²). The dipole is unchecked. Where two metals' barriers were calculated to differ by 0.65 eV or more, the measured difference was typically a third of that, so a ranking of metals is the calculation's, and may not hold in real contacts. The 25 electron barriers that were calculated at 0.6 eV or less, with 1.5 eV or more for holes, were 0.5 eV too low on average. About a fifth of the library was added after this comparison: most of its magnets, ordered alloys and semimetals, every crystal of over 24 atoms, and those with Pr, Nd or a noble gas. Eleven electron barriers with those metals, seven of them Cr's, were then 0.77 eV off, or 0.43 without Cr on BN, which was 2.2 eV too low. Three more were stopped unfinished.", "properties": {"electron barrier": {"bar": "missed, with an error in a change of substrate of 0.63 eV, against a bar of 0.40 and 1.31 for predicting no change", "least_change_taken_as_resolved": "0.65 eV"}, "hole barrier": {"bar": "missed, with an error in a change of substrate of 0.80 eV, against a bar of 0.40 and 1.71 for predicting no change", "least_change_taken_as_resolved": "0.8 eV"}}, "failed": {"a barrier's change between two metals on one substrate": "an error of 0.44 eV, against a bar of 0.40 and 0.38 for predicting no change", "work of separation": "an error in a change of 1.04 J/m², against a bar of 0.45 and 0.54 for predicting no change"}}, "known_limit": "Against measurements of liquid metals on crystals with a gap, this method's works of separation did worse than predicting no change. They are those of ideal, clean faces, and can be many times the measured ones, above all on diamond, SiC and nitrides. Our DFT code often warns that a k-mesh, which is shifted off Γ, lacks the crystal's symmetry. For 107 bulk crystals with that warning, the HSE06 gaps were within 0.1 eV of VASP's. Its effect on the slabs is untested.", "warnings": ["Nothing tests how far the two crystals would react in time, or whether this interface could be grown. Other faces, endings or oxygen contents can give very different values."], "caution": "Some of these results are doubtful; see the notes after them.", "substrate": {"formula": "AgAuF4", "space_group": "I4/mcm", "lattice_lengths_A": [5.623, 5.623, 10.803], "face": "(100)", "cells_in_the_ending": 1, "outer_planes_before_relaxing": "F₄, Ag₂Au₂ at 1.0 Å, F₄ at 2.0 Å, F₄ at 2.8 Å", "on_the_relaxed_bare_face": "each element's outermost atom lies at a depth of 0.0 Å for F, 0.9 Å for Au and 1.0 Å for Ag", "hse06_gap_eV": 2.3, "r2scan_rvv10_gap_without_spin_orbit_coupling_eV": 1.03, "spin_orbit_coupling_included": true, "bare_ionisation_energy_eV": 7.97, "bare_electron_affinity_eV": 5.67}, "film": {"formula": "ScGe2", "space_group": "Cmcm", "lattice_lengths_A": [3.868, 14.955, 3.777], "face": "(010)", "cells_in_the_ending": 1, "outer_planes_before_relaxing": "Sc, Ge at 0.7 Å, Ge at 2.4 Å", "on_the_relaxed_bare_face": "each element's outermost atom lies at a depth of 0.0 Å for Sc and 0.3 Å for Ge", "note": "The lattice lengths are the unstrained crystal's, and the bare levels the strained film's.", "bare_work_function_eV": 2.9}, "fit": "4 cells of ScGe₂(010) on 1 of AgAuF₄(100), with [101] along [010], in 60.7 Å² and 144 atoms; the film is strained by +4.4% and −0.4% in the plane and −1.5% along its normal", "values": {"electron_barrier_eV": 0.45, "hole_barrier_eV": 1.85, "work_of_separation_J_per_m2": 4.54, "shortest_distance_across_A": 1.85, "interface_dipole_eV": -3.23}, "standard_errors": {"electron_barrier_eV": 0.2, "hole_barrier_eV": 0.2, "interface_dipole_eV": 0.2}, "definitions": {"electron_barrier_eV": "The substrate's conduction edge less the Fermi level.", "hole_barrier_eV": "The Fermi level less the substrate's valence edge.", "work_of_separation_J_per_m2": "The energy to part the interface into two relaxed slabs, with the film still strained.", "shortest_distance_across_A": "The shortest distance between an atom of the substrate and one of the film.", "interface_dipole_eV": "How far joining raises the film's levels against the substrate's, from where a common vacuum level puts them.", "standard_errors": "Rough allowances for tied endings, a field in a slab, charge in r²SCAN's bands or a semimetal's gap on the k-mesh. They aren't statistical, and leave out the method's own error."}, "search": ["the learned potential PET-MAD, with D3's dispersion, relaxed 32 placings of 2 pairs of endings, and has a work of separation of 4.83 J/m² for this one", "AgAuF₄ ends, before relaxing and in one cell of its face, in F₄, Ag₂Au₂ at 1.0 Å, F₄ at 2.0 Å, F₄ at 2.8 Å", "ScGe₂ ends, before relaxing and in one cell of its face, in Sc, Ge at 0.7 Å, Ge at 2.4 Å"], "other_endings": [], "bonding": "shortest distance across 1.85 Å (Sc–F, the film's atom first); contacts within 1.17 times their covalent radii and 0.7 Å of both atoms' shortest: Sc–F 16.5 per nm² at 1.85–2.10 Å, Ge–Au 3.3 per nm² at 2.44–2.56 Å, Sc–Au 3.3 per nm² at 2.65–2.66 Å", "structure": {"cell_A": [[5.623, 0.0, 0.0], [0.0, 10.803, 0.0], [0.0, 0.0, 50.4]], "symbols": "F F F F Ag Ag Au Au F F F F F F F F Ag Ag Au Au F F F F F F F F Ag Ag Au Au F F F F F F F F Ag Ag Au Au F F F F F F F F Ag Ag Au Au F F F F F F F F Ag Ag Au Au F F F F F F F F Ag Ag Au Au F F F F F F F F Ag Ag Au Au F F F F Ge Ge Sc Ge Ge Sc Ge Ge Sc Ge Ge Sc Ge Ge Sc Ge Ge Sc Ge Ge Sc Ge Ge Sc Ge Ge Sc Ge Ge Sc Ge Ge Sc Ge Ge Sc Ge Ge Sc Ge Ge Sc Ge Ge Sc Ge Ge Sc", "substrate_atoms": 96, "positions_from_the_learned_potential_A": [[1.2, 6.76, 7.03], [4.45, 9.42, 7.03], [1.19, 4.03, 7.03], [4.43, 1.35, 7.03], [2.81, 2.69, 8.0], [2.81, 8.1, 8.01], [0.16, 5.4, 7.92], [5.47, 10.8, 7.92], [4.7, 4.04, 8.83], [0.91, 1.36, 8.83], [4.72, 6.76, 8.83], [0.93, 9.44, 8.84], [3.75, 1.38, 9.89], [1.87, 4.01, 9.89], [3.76, 9.42, 9.89], [1.87, 6.78, 9.89], [0.0, 8.1, 10.8], [5.62, 2.7, 10.8], [2.78, 10.8, 10.85], [2.85, 5.4, 10.85], [1.8, 9.42, 11.82], [3.82, 6.78, 11.82], [1.8, 1.38, 11.82], [3.82, 4.02, 11.82], [0.98, 6.78, 12.72], [4.64, 9.42, 12.72], [0.98, 4.02, 12.72], [4.64, 1.38, 12.72], [2.81, 2.7, 13.71], [2.81, 8.1, 13.71], [5.62, 5.4, 13.71], [5.62, 0.0, 13.71], [4.64, 4.02, 14.69], [0.98, 1.38, 14.69], [4.64, 6.78, 14.69], [0.98, 9.42, 14.69], [3.79, 1.38, 15.53], [1.83, 4.02, 15.53], [3.79, 9.42, 15.53], [1.83, 6.78, 15.53], [5.62, 8.1, 16.52], [5.62, 2.7, 16.52], [2.81, 0.0, 16.52], [2.81, 5.4, 16.52], [1.83, 9.42, 17.5], [3.79, 6.78, 17.5], [1.83, 1.38, 17.5], [3.79, 4.02, 17.5], [0.98, 6.78, 18.35], [4.64, 9.42, 18.35], [0.98, 4.02, 18.35], [4.64, 1.38, 18.35], [2.81, 2.7, 19.33], [2.81, 8.1, 19.33], [5.62, 5.4, 19.33], [5.62, 0.0, 19.33], [4.64, 4.02, 20.31], [0.98, 1.38, 20.31], [4.64, 6.78, 20.31], [0.98, 9.42, 20.31], [3.79, 1.38, 21.16], [1.83, 4.02, 21.16], [3.79, 9.42, 21.16], [1.83, 6.78, 21.16], [5.62, 8.1, 22.14], [5.62, 2.7, 22.14], [2.81, 0.0, 22.14], [2.81, 5.4, 22.14], [1.83, 9.42, 23.12], [3.79, 6.78, 23.12], [1.83, 1.38, 23.12], [3.79, 4.02, 23.12], [0.59, 6.96, 24.49], [4.72, 9.48, 24.06], [1.02, 4.25, 24.18], [4.65, 1.41, 24.21], [2.74, 2.82, 25.0], [2.76, 7.99, 24.82], [5.4, 5.33, 25.23], [0.17, 0.04, 25.0], [4.63, 3.73, 26.06], [1.22, 1.36, 25.98], [4.04, 6.4, 26.2], [1.37, 9.51, 25.89], [4.45, 0.25, 27.53], [1.78, 3.78, 27.21], [3.25, 8.44, 28.1], [0.88, 6.74, 27.61], [4.96, 8.58, 26.58], [5.53, 2.33, 27.71], [3.67, 10.62, 29.41], [1.28, 4.28, 29.2], [0.91, 9.02, 29.26], [3.66, 6.05, 29.2], [1.23, 0.96, 29.51], [3.73, 3.07, 29.43], [1.25, 3.36, 43.37], [4.04, 3.37, 43.37], [2.64, 4.71, 41.14], [5.46, 4.71, 40.64], [4.05, 3.37, 38.91], [1.24, 3.37, 38.24], [2.65, 2.02, 36.07], [2.65, 4.71, 36.05], [1.24, 6.09, 33.95], [1.22, 3.38, 33.37], [2.02, 4.92, 31.55], [2.48, 2.05, 30.78], [1.25, 8.76, 43.37], [4.04, 8.77, 43.37], [2.64, 10.11, 41.14], [5.46, 10.12, 40.64], [4.05, 8.77, 38.91], [1.24, 8.77, 38.24], [2.65, 7.42, 36.07], [2.65, 10.11, 36.05], [1.28, 0.64, 33.85], [1.27, 8.73, 33.07], [2.98, 10.04, 31.67], [2.01, 7.3, 28.96], [4.06, 6.06, 43.37], [1.23, 6.07, 43.37], [5.46, 7.41, 41.14], [2.65, 7.42, 40.64], [1.24, 6.07, 38.91], [4.05, 6.07, 38.24], [5.46, 4.72, 36.07], [5.46, 7.41, 36.05], [4.08, 8.69, 33.87], [3.99, 6.04, 32.97], [5.56, 7.29, 31.5], [4.59, 4.71, 30.38], [4.06, 0.66, 43.37], [1.23, 0.67, 43.37], [5.46, 2.01, 41.14], [2.65, 2.01, 40.64], [1.24, 0.66, 38.91], [4.05, 0.66, 38.24], [5.46, 10.12, 36.07], [5.46, 2.01, 36.05], [4.01, 3.41, 33.89], [4.08, 0.65, 33.46], [5.35, 2.1, 31.81], [0.31, 10.28, 30.72]], "relaxed_positions_A": [[1.2, 6.76, 7.03], [4.45, 9.42, 7.03], [1.19, 4.03, 7.03], [4.43, 1.35, 7.03], [2.81, 2.69, 8.0], [2.81, 8.1, 8.01], [0.16, 5.4, 7.92], [5.47, 10.8, 7.92], [4.7, 4.04, 8.83], [0.91, 1.36, 8.83], [4.72, 6.76, 8.83], [0.93, 9.44, 8.84], [3.75, 1.38, 9.89], [1.87, 4.01, 9.89], [3.76, 9.42, 9.89], [1.87, 6.78, 9.89], [0.0, 8.1, 10.8], [5.62, 2.7, 10.8], [2.78, 10.8, 10.85], [2.85, 5.4, 10.85], [1.8, 9.42, 11.82], [3.82, 6.78, 11.82], [1.8, 1.38, 11.82], [3.82, 4.02, 11.82], [0.98, 6.78, 12.72], [4.64, 9.42, 12.72], [0.98, 4.02, 12.72], [4.64, 1.38, 12.72], [2.81, 2.7, 13.71], [2.81, 8.1, 13.71], [5.62, 5.4, 13.71], [5.62, 0.0, 13.71], [4.64, 4.02, 14.69], [0.98, 1.38, 14.69], [4.64, 6.78, 14.69], [0.98, 9.42, 14.69], [3.79, 1.38, 15.53], [1.83, 4.02, 15.53], [3.79, 9.42, 15.53], [1.83, 6.78, 15.53], [5.62, 8.1, 16.52], [5.62, 2.7, 16.52], [2.81, 0.0, 16.52], [2.81, 5.4, 16.52], [1.83, 9.42, 17.5], [3.79, 6.78, 17.5], [1.83, 1.38, 17.5], [3.79, 4.02, 17.5], [0.98, 6.78, 18.35], [4.64, 9.42, 18.35], [0.98, 4.02, 18.35], [4.64, 1.38, 18.35], [2.81, 2.7, 19.33], [2.81, 8.1, 19.33], [5.62, 5.4, 19.33], [5.62, 0.0, 19.33], [4.64, 4.02, 20.31], [0.98, 1.38, 20.31], [4.64, 6.78, 20.31], [0.98, 9.42, 20.31], [3.79, 1.38, 21.16], [1.83, 4.02, 21.16], [3.79, 9.42, 21.16], [1.83, 6.78, 21.16], [5.62, 8.1, 22.14], [5.62, 2.7, 22.14], [2.81, 0.0, 22.14], [2.81, 5.4, 22.14], [1.83, 9.42, 23.12], [3.79, 6.78, 23.12], [1.83, 1.38, 23.12], [3.79, 4.02, 23.12], [0.69, 6.89, 24.33], [4.7, 9.42, 24.02], [1.0, 4.15, 24.11], [4.61, 1.43, 24.09], [2.77, 2.8, 25.02], [2.78, 8.03, 24.87], [5.44, 5.32, 25.14], [0.15, 0.05, 24.93], [4.61, 3.78, 26.04], [1.19, 1.41, 25.91], [4.13, 6.47, 26.07], [1.36, 9.52, 25.86], [4.43, 0.23, 27.46], [1.72, 3.81, 27.13], [3.2, 8.42, 28.03], [0.9, 6.76, 27.49], [5.01, 8.62, 26.66], [5.5, 2.32, 27.67], [3.67, 10.58, 29.35], [1.24, 4.29, 29.15], [0.89, 9.04, 29.16], [3.61, 6.04, 29.12], [1.25, 0.96, 29.48], [3.66, 3.07, 29.38], [1.28, 3.36, 43.38], [4.08, 3.37, 43.38], [2.68, 4.72, 41.15], [5.49, 4.72, 40.65], [4.09, 3.37, 38.92], [1.28, 3.37, 38.25], [2.68, 2.02, 36.08], [2.69, 4.71, 36.06], [1.28, 6.08, 33.95], [1.25, 3.37, 33.29], [1.99, 4.96, 31.5], [2.49, 2.04, 30.78], [1.28, 8.77, 43.38], [4.08, 8.77, 43.38], [2.68, 10.12, 41.15], [5.49, 10.12, 40.65], [4.09, 8.77, 38.92], [1.28, 8.77, 38.25], [2.68, 7.42, 36.08], [2.69, 10.12, 36.06], [1.29, 0.65, 33.84], [1.33, 8.72, 33.03], [3.01, 10.04, 31.64], [1.96, 7.29, 28.91], [4.09, 6.07, 43.38], [1.27, 6.07, 43.38], [5.49, 7.42, 41.15], [2.68, 7.42, 40.65], [1.28, 6.07, 38.92], [4.09, 6.07, 38.25], [5.49, 4.72, 36.08], [5.5, 7.41, 36.06], [4.13, 8.7, 33.84], [4.04, 6.05, 32.98], [5.71, 7.17, 31.47], [4.51, 4.7, 30.31], [4.09, 0.66, 43.38], [1.27, 0.67, 43.38], [5.49, 2.01, 41.15], [2.68, 2.02, 40.65], [1.28, 0.67, 38.92], [4.09, 0.67, 38.25], [5.49, 10.12, 36.08], [5.5, 2.01, 36.06], [4.04, 3.4, 33.89], [4.09, 0.66, 33.42], [5.34, 2.11, 31.76], [0.34, 10.29, 30.66]], "largest_force_eV_per_A": 0.051}, "notes_on_the_results": {"warnings": ["The Fermi level has reached r²SCAN's own conduction band, whose carriers hold it back, so the barriers are less sure. The edges are read just behind the relaxed atoms.", "The joined cell has rearranged, moving an atom of Au in AgAuF₄ by 2.4 Å and an atom of Sc in ScGe₂ by 2.1 Å, and another search could end elsewhere.", "The crystals have begun to react or mix, and the values include that. These atoms have lost at least half of their shortest bonds to their own crystal, and are bonded to the other: 6 F of AgAuF₄ (from Au to Sc), 2 Au of AgAuF₄ (from F to Ge) and 1 Sc of ScGe₂ (from Ge to F)."]}, "run_times": ["structure search with the learned potential PET-MAD and D3 (144 atoms): 418 s on 16 vCPUs (Intel Xeon).", "r²SCAN+rVV10 potentials and edges of a bulk crystal in our DFT code (12 atoms): 5 s on 16 vCPUs (AMD EPYC).", "HSE06 band edges of a bulk crystal in our DFT code (12 atoms): 8 s on 16 vCPUs (AMD EPYC).", "r²SCAN+rVV10 relaxation of a slab in our DFT code, 3 runs (48 to 144 atoms): 65 to 764 s each on 16 vCPUs (AMD EPYC, Intel Xeon).", "r²SCAN+rVV10 single point of a slab in our DFT code (144 atoms): 445 s on 60 vCPUs (Intel Xeon).", "r²SCAN+rVV10 single point of a slab in our DFT code, 2 runs (48 to 96 atoms): 71 to 157 s each on 16 vCPUs (AMD EPYC, Intel Xeon)."]}